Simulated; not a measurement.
{"series": "added HX (2.2 per nm², or 1/3 for each (1×1) cell of the unreconstructed face), on AlN(10-10), with one NH₂ on each top Al and one H on each top N", "what_changes": "the halogen X", "about": "These values are gathered from the members' own records, and the series may have further members that aren't given here. A pair of members is compared in the methods that have both. The methods disagree on it if two put it in opposite orders, each by more than any stated margin, and it's otherwise too close to tell if one is within that margin. Signs are counted likewise. A percentage is null where the mean size is within the margin. Agreement between methods doesn't show that they're right.", "quantities": [{"quantity": "the mean energy of HX(g) → HX(surface, split or whole), in eV", "methods_and_checks": ["r²SCAN+rVV10, on the lowest structures that a search on learned potentials and DFT's relaxations found. A mean or a change counts from the starting surface. RPBE, rev-vdW-DF2 and HSE06 are single points on the r²SCAN+rVV10 structures and lattice, and of those only rev-vdW-DF2 has dispersion. The cell keeps the untreated lattice, so a modified layer can be strained. Energies have no zero-point, thermal or spin–orbit terms, and none is a barrier. These values haven't been checked against measurements."], "members": [{"member": "F", "note": "The added atoms lie on the surface, and break none of its back bonds. Still whole: 0 of the 2 HF. Formed, and still on the surface: 2 NH₃.", "r²SCAN+rVV10": -1.87, "RPBE": -1.59, "rev-vdW-DF2": -1.75, "HSE06": -1.69}, {"member": "Cl", "note": "The added atoms lie on the surface, and break none of its back bonds. Still whole: 0 of the 2 HCl. Formed, and still on the surface: 3 NH₃ (3 bonded to an atom of the surface).", "r²SCAN+rVV10": -1.69, "RPBE": -1.07, "rev-vdW-DF2": -1.57, "HSE06": -1.42}], "agreement": {"margin": 0.03, "all methods": {"on_each_member's_sign": {"agree": 2, "disagree": 0}, "on_each_pair's_order": {"agree": 1, "disagree": 0}}, "RPBE against r²SCAN+rVV10": {"on_each_member's_sign": {"agree": 2, "disagree": 0}, "on_each_pair's_order": {"agree": 1, "disagree": 0}, "mean_difference": 0.45, "mean_absolute_difference_as_percent_of_the_mean_size": 25.3, "mean_absolute_difference_in_changes_between_members_as_percent_of_their_mean_size": 188.9}, "rev-vdW-DF2 against r²SCAN+rVV10": {"on_each_member's_sign": {"agree": 2, "disagree": 0}, "on_each_pair's_order": {"agree": 1, "disagree": 0}, "mean_difference": 0.12, "mean_absolute_difference_as_percent_of_the_mean_size": 6.7, "mean_absolute_difference_in_changes_between_members_as_percent_of_their_mean_size": 0.0}, "HSE06 against r²SCAN+rVV10": {"on_each_member's_sign": {"agree": 2, "disagree": 0}, "on_each_pair's_order": {"agree": 1, "disagree": 0}, "mean_difference": 0.225, "mean_absolute_difference_as_percent_of_the_mean_size": 12.6, "mean_absolute_difference_in_changes_between_members_as_percent_of_their_mean_size": 50.0}}}, {"quantity": "the rise of the vacuum level over the slab's inside, in eV", "methods_and_checks": ["r²SCAN+rVV10, on the lowest structures that a search on learned potentials and DFT's relaxations found. A mean or a change counts from the starting surface. RPBE, rev-vdW-DF2 and HSE06 are single points on the r²SCAN+rVV10 structures and lattice, and of those only rev-vdW-DF2 has dispersion. The cell keeps the untreated lattice, so a modified layer can be strained. Energies have no zero-point, thermal or spin–orbit terms, and none is a barrier. These values haven't been checked against measurements."], "members": [{"member": "F", "r²SCAN+rVV10": 0.24, "RPBE": 0.24, "rev-vdW-DF2": 0.23, "HSE06": 0.26}, {"member": "Cl", "r²SCAN+rVV10": 1.23, "RPBE": 1.22, "rev-vdW-DF2": 1.21, "HSE06": 1.26}], "agreement": {"margin": 0.03, "all methods": {"on_each_member's_sign": {"agree": 2, "disagree": 0}, "on_each_pair's_order": {"agree": 1, "disagree": 0}}, "RPBE against r²SCAN+rVV10": {"on_each_member's_sign": {"agree": 2, "disagree": 0}, "on_each_pair's_order": {"agree": 1, "disagree": 0}, "mean_difference": -0.005, "mean_absolute_difference_as_percent_of_the_mean_size": 0.7, "mean_absolute_difference_in_changes_between_members_as_percent_of_their_mean_size": 1.0}, "rev-vdW-DF2 against r²SCAN+rVV10": {"on_each_member's_sign": {"agree": 2, "disagree": 0}, "on_each_pair's_order": {"agree": 1, "disagree": 0}, "mean_difference": -0.015, "mean_absolute_difference_as_percent_of_the_mean_size": 2.0, "mean_absolute_difference_in_changes_between_members_as_percent_of_their_mean_size": 1.0}, "HSE06 against r²SCAN+rVV10": {"on_each_member's_sign": {"agree": 2, "disagree": 0}, "on_each_pair's_order": {"agree": 1, "disagree": 0}, "mean_difference": 0.025, "mean_absolute_difference_as_percent_of_the_mean_size": 3.4, "mean_absolute_difference_in_changes_between_members_as_percent_of_their_mean_size": 1.0}}}, {"quantity": "the energy to take off NH₃(g), in eV", "methods_and_checks": ["r²SCAN+rVV10. Each value is one local removal from the lowest structure that a search found, with ligands from within 5 Å. What stays behind was only relaxed, so a value is an upper bound, and can jump by several eV between members with the atom that was within reach and how well its hole heals. All the methods share those structures, so their agreement doesn't make such a jump a trend in etching. None has been checked against a measurement. RPBE, rev-vdW-DF2 and HSE06 are single points on the r²SCAN+rVV10 structures and lattice, and of those only rev-vdW-DF2 has dispersion. The cell keeps the untreated lattice, so a modified layer can be strained. Energies have no zero-point, thermal or spin–orbit terms, and none is a barrier."], "members": [{"member": "F", "note": "Bonds cut: none. It had 3 of its 3 ligands already.", "r²SCAN+rVV10": 0.49, "RPBE": 0.08, "rev-vdW-DF2": 0.44, "HSE06": 0.27}, {"member": "Cl", "note": "Bonds cut: 1 Al–N. It had 3 of its 3 ligands already.", "r²SCAN+rVV10": 0.87, "RPBE": 0.23, "rev-vdW-DF2": 0.8, "HSE06": 0.6}], "agreement": {"margin": 0.03, "all methods": {"on_each_member's_sign": {"agree": 2, "disagree": 0}, "on_each_pair's_order": {"agree": 1, "disagree": 0}}, "RPBE against r²SCAN+rVV10": {"on_each_member's_sign": {"agree": 2, "disagree": 0}, "on_each_pair's_order": {"agree": 1, "disagree": 0}, "mean_difference": -0.525, "mean_absolute_difference_as_percent_of_the_mean_size": 77.2, "mean_absolute_difference_in_changes_between_members_as_percent_of_their_mean_size": 60.5}, "rev-vdW-DF2 against r²SCAN+rVV10": {"on_each_member's_sign": {"agree": 2, "disagree": 0}, "on_each_pair's_order": {"agree": 1, "disagree": 0}, "mean_difference": -0.06, "mean_absolute_difference_as_percent_of_the_mean_size": 8.8, "mean_absolute_difference_in_changes_between_members_as_percent_of_their_mean_size": 5.3}, "HSE06 against r²SCAN+rVV10": {"on_each_member's_sign": {"agree": 2, "disagree": 0}, "on_each_pair's_order": {"agree": 1, "disagree": 0}, "mean_difference": -0.245, "mean_absolute_difference_as_percent_of_the_mean_size": 36.0, "mean_absolute_difference_in_changes_between_members_as_percent_of_their_mean_size": 13.2}}}]}